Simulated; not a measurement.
{"material": "I4/mmm Na₂HgO₂(001) on C2/m Zn₂V₂O₇(110)", "family": "junctions of semiconductors and insulators", "design": {"substrate": "Zn2V2O7", "film": "Na2HgO2", "fit": 1}, "method": "One abrupt interface between two stoichiometric slabs in vacuum, at 0 K, with the film strained to the substrate. Indices are on the axes of each space group's standard setting. Each crystal was relaxed beforehand in r²SCAN+rVV10 in VASP. The learned potential PET-MAD ranked its faces and endings, and with D3 chose the arrangement, and but for magnetic metals and some other magnets set the film's thinning and inner displacements and each slab's far face, which DFT holds as they are. r²SCAN+rVV10 in our DFT code (PAW, 480 eV, dipole correction) relaxed up to 6 Å on each side of the interface, and the same atoms of each slab alone, for up to three pairs of endings. The values are those of the pair with the highest work of separation less the cost of its two cuts, which is the potential's less what the bare slabs gain in DFT. Band edges are those of the unstrained bulk crystals in HSE06, plus any spin–orbit shift from r²SCAN in VASP, lined up by the atoms' potentials in each slab's middle, and followed to the interface along any field there.", "check_against_measurements": {"summary": "The valence offsets were compared with published measurements on 103 pairs, whatever face was measured, and the conduction offsets on 40, many of them derived from measured gaps. They were 0.91 and 0.93 eV off (root mean square). Half of the valence offsets were within 0.38 eV, but 19 missed by over 1 eV, and the worst by 3.9 eV. Sorted afterwards, those with a face that is said to be made neutral by a partly filled plane, or with a warning of a field, did no better than predicting no change, and those with a gap of over 6 eV were about 1.2 eV off. The work and the dipole are unchecked. About a fifth of the library was added after this comparison: most of its magnets, ordered alloys and semimetals, every crystal of over 24 atoms, and those with Pr, Nd or a noble gas.", "properties": {"valence offset": {"bar": "missed, with a mean error in a change of 0.92 eV, against a bar of 0.35 and 1.76 for predicting no change", "least_change_taken_as_resolved": "0.95 eV"}, "conduction offset": {"bar": "missed, with a mean error in a change of 0.70 eV, against a bar of 0.35 and 1.42 for predicting no change", "least_change_taken_as_resolved": "0.95 eV"}}}, "known_limit": "Our DFT code often warns that a k-mesh, which is shifted off Γ, lacks the crystal's symmetry. For 107 bulk crystals with that warning, the HSE06 gaps were within 0.1 eV of VASP's. Its effect on the slabs is untested.", "warnings": ["Nothing tests how far the two crystals would react in time, or whether this interface could be grown. Other faces, endings or oxygen contents can give very different values."], "substrate": {"formula": "Zn2V2O7", "space_group": "C2/m", "lattice_lengths_A": [6.448, 8.465, 4.968], "face": "(110)", "cells_in_the_ending": 1, "outer_planes_before_relaxing": "O₂, Zn at 0.6 Å, V at 0.9 Å, O₂ at 2.0 Å", "on_the_relaxed_bare_face": "each element's outermost atom lies at a depth of 0.0 Å for O, 0.6 Å for Zn and 0.9 Å for V", "hse06_gap_eV": 3.45, "r2scan_rvv10_gap_without_spin_orbit_coupling_eV": 2.27, "spin_orbit_coupling_included": true, "bare_ionisation_energy_eV": 8.25, "bare_electron_affinity_eV": 4.8}, "film": {"formula": "Na2HgO2", "space_group": "I4/mmm", "lattice_lengths_A": [3.349, 3.349, 13.312], "face": "(001)", "cells_in_the_ending": 1, "outer_planes_before_relaxing": "Na, O at 0.4 Å, Hg at 2.4 Å", "on_the_relaxed_bare_face": "each element's outermost atom lies at a depth of 0.0 Å for Na, 0.3 Å for O and 2.3 Å for Hg", "note": "The lattice lengths are the unstrained crystal's, and the bare levels the strained film's.", "hse06_gap_eV": 2.79, "r2scan_rvv10_gap_without_spin_orbit_coupling_eV": 1.97, "spin_orbit_coupling_included": true, "bare_ionisation_energy_eV": 4.39, "bare_electron_affinity_eV": 1.6}, "fit": "7 cells of Na₂HgO₂(001) on 3 of Zn₂V₂O₇(110), with [1-10] along [001], in 78.4 Å² and 237 atoms; the film is strained by +4.9% and −4.8% in the plane and +0.4% along its normal", "values": {"valence_offset_eV": 2.17, "conduction_offset_eV": 1.51, "work_of_separation_J_per_m2": 0.64, "shortest_distance_across_A": 1.93, "interface_dipole_eV": -1.7, "alignment": "staggered (type II), with the lower conduction edge in Zn₂V₂O₇ and the higher valence edge in Na₂HgO₂"}, "standard_errors": {}, "definitions": {"valence_offset_eV": "The film's valence edge less the substrate's.", "conduction_offset_eV": "The film's conduction edge less the substrate's.", "work_of_separation_J_per_m2": "The energy to part the interface into two relaxed slabs, with the film still strained.", "shortest_distance_across_A": "The shortest distance between an atom of the substrate and one of the film.", "interface_dipole_eV": "How far joining raises the film's levels against the substrate's, from where a common vacuum level puts them."}, "search": ["the learned potential PET-MAD, with D3's dispersion, relaxed 32 placings, and has a work of separation of 0.77 J/m² for this one", "Zn₂V₂O₇ ends, before relaxing and in one cell of its face, in O₂, Zn at 0.6 Å, V at 0.9 Å, O₂ at 2.0 Å", "Na₂HgO₂ ends, before relaxing and in one cell of its face, in Na, O at 0.4 Å, Hg at 2.4 Å"], "other_endings": [], "bonding": "shortest distance across 1.93 Å (O–Zn, the film's atom first); contacts within 1.17 times their covalent radii and 0.7 Å of both atoms' shortest: O–Zn 1.3 per nm² at 1.93 Å, Na–O 8.9 per nm² at 2.27–2.53 Å", "structure": {"cell_A": [[4.968, 0.0, 0.0], [-2.342, 15.789, 0.0], [0.0, 0.0, 53.76]], "symbols": "O O Zn V O O O V Zn O O O O Zn V O O O V Zn O O O O Zn V O O O V Zn O O O O Zn V O O O V Zn O O O O Zn V O O O V Zn O O O O Zn V O O O V Zn O O O O Zn V O O O V Zn O O O O Zn V O O O V Zn O O O O Zn V O O O V Zn O O O O Zn V O O O V Zn O O O O Zn V O O O V Zn O O O O Zn V O O O V Zn O O Na O Hg O Na Na O Hg O Na Na O Hg O Na Na O Hg O Na Na O Hg O Na Na O Hg O Na Na O Hg O Na Na O Hg O Na Na O Hg O Na Na O Hg O Na Na O Hg O Na Na O Hg O Na Na O Hg O Na Na O Hg O Na Na O Hg O Na Na O Hg O Na Na O Hg O Na Na O Hg O Na Na O Hg O Na Na O Hg O Na Na O Hg O Na", "substrate_atoms": 132, "positions_from_the_learned_potential_A": [[4.57, 2.39, 7.19], [2.7, 0.08, 7.32], [1.0, 3.67, 7.83], [3.47, 1.42, 8.04], [2.31, 2.46, 8.79], [4.42, 0.75, 9.36], [0.38, 3.95, 9.68], [-0.55, 5.05, 10.57], [1.82, 2.77, 10.82], [1.15, 0.96, 11.37], [3.06, 4.31, 11.4], [0.58, 3.76, 12.23], [3.31, 1.87, 12.37], [2.63, 0.04, 12.77], [4.23, 3.07, 13.13], [3.31, 4.16, 14.06], [0.14, 2.17, 14.35], [1.94, 0.19, 14.63], [1.02, 1.28, 15.56], [2.63, 4.31, 15.92], [1.94, 2.48, 16.33], [4.66, 0.59, 16.49], [2.15, 0.04, 17.24], [4.09, 3.41, 17.4], [3.41, 1.59, 17.8], [0.05, 4.62, 18.16], [4.87, 0.44, 19.09], [0.92, 3.72, 19.38], [2.72, 1.73, 19.67], [1.8, 2.82, 20.59], [4.19, 0.59, 20.95], [2.71, 4.0, 21.4], [0.51, 2.1, 21.54], [3.0, 1.54, 22.28], [-0.07, 4.91, 22.29], [4.18, 3.13, 22.79], [1.69, 0.75, 23.13], [0.87, 1.81, 24.11], [1.69, 5.0, 24.26], [3.8, 3.36, 24.81], [2.62, 4.37, 25.56], [0.13, 2.21, 25.85], [4.22, 0.58, 26.42], [1.54, 3.42, 26.46], [3.79, 7.65, 7.19], [1.92, 5.34, 7.32], [0.22, 8.93, 7.83], [2.69, 6.68, 8.04], [1.53, 7.72, 8.79], [3.64, 6.01, 9.36], [-0.4, 9.21, 9.68], [-1.33, 10.31, 10.57], [1.04, 8.03, 10.82], [0.37, 6.23, 11.37], [2.28, 9.58, 11.4], [-0.2, 9.03, 12.23], [2.53, 7.13, 12.37], [1.85, 5.31, 12.77], [3.45, 8.34, 13.13], [2.53, 9.42, 14.06], [-0.64, 7.44, 14.35], [1.16, 5.45, 14.63], [0.24, 6.54, 15.56], [1.85, 9.57, 15.92], [1.16, 7.75, 16.33], [3.88, 5.86, 16.49], [1.37, 5.3, 17.24], [3.31, 8.67, 17.4], [2.63, 6.85, 17.8], [-0.74, 9.88, 18.16], [4.09, 5.7, 19.09], [0.14, 8.98, 19.38], [1.94, 7.0, 19.67], [1.02, 8.08, 20.59], [3.41, 5.85, 20.95], [1.92, 9.27, 21.39], [-0.27, 7.39, 21.54], [2.22, 6.81, 22.32], [-0.92, 10.22, 22.34], [3.4, 8.41, 22.83], [0.86, 6.06, 23.11], [-0.02, 7.09, 24.08], [0.82, 10.16, 24.2], [2.89, 8.51, 24.83], [1.7, 9.54, 25.54], [-0.79, 7.4, 25.87], [3.36, 5.7, 26.35], [0.59, 8.63, 26.49], [3.01, 12.91, 7.19], [1.14, 10.6, 7.32], [-0.56, 14.19, 7.83], [1.91, 11.95, 8.04], [0.75, 12.98, 8.79], [2.86, 11.27, 9.36], [-1.18, 14.47, 9.68], [-2.11, 15.58, 10.57], [0.26, 13.3, 10.82], [-0.41, 11.49, 11.37], [1.5, 14.84, 11.4], [-0.99, 14.29, 12.23], [1.75, 12.39, 12.37], [1.07, 10.57, 12.77], [2.67, 13.6, 13.13], [1.75, 14.69, 14.06], [-1.42, 12.7, 14.35], [0.38, 10.71, 14.63], [-0.54, 11.8, 15.56], [1.07, 14.83, 15.92], [0.38, 13.01, 16.33], [3.1, 11.12, 16.49], [0.59, 10.56, 17.24], [2.53, 13.94, 17.4], [1.85, 12.11, 17.8], [-1.52, 15.14, 18.16], [3.31, 10.97, 19.09], [-0.64, 14.24, 19.38], [1.16, 12.26, 19.67], [0.24, 13.35, 20.59], [2.63, 11.11, 20.95], [1.16, 14.53, 21.34], [-1.0, 12.65, 21.64], [1.47, 12.09, 22.43], [-1.65, 15.38, 22.41], [2.72, 13.58, 23.01], [0.04, 11.36, 23.16], [-0.75, 12.31, 24.29], [0.31, 15.53, 24.22], [2.37, 13.9, 25.05], [1.17, 15.01, 25.62], [-1.46, 12.65, 26.21], [2.44, 10.83, 26.32], [0.07, 14.14, 26.52], [-1.41, 14.83, 46.57], [1.07, 14.83, 46.25], [1.06, 14.83, 44.26], [1.06, 14.83, 42.27], [-1.42, 14.83, 41.91], [1.06, 14.83, 39.98], [-1.42, 14.83, 39.6], [-1.42, 14.82, 37.6], [-1.42, 14.83, 35.6], [1.06, 14.83, 35.22], [-1.41, 14.78, 33.2], [1.04, 14.8, 33.02], [1.14, 14.76, 31.03], [1.3, 14.69, 29.08], [-1.35, 14.98, 28.26], [0.97, 3.55, 46.57], [3.46, 3.55, 46.25], [3.44, 3.55, 44.26], [3.44, 3.55, 42.27], [0.96, 3.55, 41.91], [3.45, 3.55, 39.98], [0.96, 3.55, 39.6], [0.96, 3.55, 37.6], [0.96, 3.55, 35.6], [3.45, 3.55, 35.22], [0.97, 3.53, 33.3], [3.44, 3.54, 32.96], [3.53, 3.51, 30.98], [3.62, 3.49, 29.02], [1.12, 3.58, 28.67], [3.43, 1.3, 46.57], [0.95, 1.29, 46.25], [0.94, 1.29, 44.26], [0.94, 1.29, 42.27], [3.43, 1.29, 41.91], [0.94, 1.29, 39.98], [3.43, 1.29, 39.6], [3.42, 1.29, 37.6], [3.43, 1.29, 35.6], [0.94, 1.29, 35.22], [3.43, 1.27, 33.31], [0.92, 1.27, 32.94], [1.02, 1.26, 30.95], [1.12, 1.29, 28.98], [3.51, 1.22, 28.57], [1.01, 8.06, 46.57], [3.5, 8.06, 46.25], [3.49, 8.06, 44.26], [3.48, 8.06, 42.27], [1.0, 8.06, 41.91], [3.49, 8.06, 39.98], [1.0, 8.06, 39.6], [1.0, 8.06, 37.6], [1.0, 8.06, 35.6], [3.49, 8.06, 35.22], [1.0, 8.08, 33.29], [3.48, 8.08, 32.87], [3.51, 8.08, 30.87], [3.54, 8.05, 28.89], [1.1, 8.1, 28.62], [3.47, 5.81, 46.57], [0.99, 5.81, 46.25], [0.98, 5.8, 44.26], [0.98, 5.8, 42.27], [3.47, 5.8, 41.91], [0.98, 5.8, 39.98], [3.47, 5.8, 39.6], [3.46, 5.8, 37.6], [3.47, 5.8, 35.6], [0.98, 5.8, 35.22], [3.47, 5.81, 33.3], [0.97, 5.81, 33.0], [1.02, 5.82, 31.02], [1.09, 5.83, 29.06], [3.55, 5.75, 28.61], [1.05, 12.57, 46.57], [-1.43, 12.57, 46.25], [-1.44, 12.57, 44.26], [-1.45, 12.57, 42.27], [1.04, 12.57, 41.91], [-1.44, 12.57, 39.98], [1.04, 12.57, 39.6], [1.04, 12.57, 37.6], [1.04, 12.57, 35.6], [-1.44, 12.57, 35.22], [1.03, 12.57, 33.15], [-1.46, 12.57, 32.25], [-1.45, 12.59, 30.24], [-1.41, 12.58, 28.19], [1.08, 12.57, 28.18], [-1.45, 10.32, 46.57], [1.03, 10.32, 46.25], [1.02, 10.31, 44.26], [1.02, 10.31, 42.27], [-1.46, 10.31, 41.91], [1.02, 10.31, 39.98], [-1.46, 10.31, 39.6], [-1.46, 10.31, 37.6], [-1.46, 10.31, 35.6], [1.02, 10.31, 35.22], [-1.47, 10.35, 33.18], [1.02, 10.34, 33.01], [1.02, 10.38, 31.02], [1.02, 10.45, 29.06], [-1.27, 10.2, 28.25]], "relaxed_positions_A": [[4.57, 2.39, 7.19], [2.7, 0.08, 7.32], [1.0, 3.67, 7.83], [3.47, 1.42, 8.04], [2.31, 2.46, 8.79], [4.42, 0.75, 9.36], [0.38, 3.95, 9.68], [-0.55, 5.05, 10.57], [1.82, 2.77, 10.82], [1.15, 0.96, 11.37], [3.06, 4.31, 11.4], [0.58, 3.76, 12.23], [3.31, 1.87, 12.37], [2.63, 0.04, 12.77], [4.23, 3.07, 13.13], [3.31, 4.16, 14.06], [0.14, 2.17, 14.35], [1.94, 0.19, 14.63], [1.02, 1.28, 15.56], [2.63, 4.31, 15.92], [1.94, 2.48, 16.33], [4.66, 0.59, 16.49], [2.15, 0.04, 17.24], [4.09, 3.41, 17.4], [3.41, 1.59, 17.8], [0.05, 4.62, 18.16], [4.87, 0.44, 19.09], [0.92, 3.72, 19.38], [2.72, 1.73, 19.67], [1.8, 2.82, 20.59], [4.19, 0.59, 20.95], [2.7, 4.02, 21.37], [0.51, 2.11, 21.54], [3.0, 1.58, 22.25], [-0.09, 4.92, 22.27], [4.18, 3.14, 22.79], [1.71, 0.75, 23.11], [0.91, 1.77, 24.14], [1.74, 4.96, 24.19], [3.84, 3.34, 24.8], [2.64, 4.35, 25.53], [0.16, 2.2, 25.88], [4.22, 0.57, 26.37], [1.55, 3.44, 26.45], [3.79, 7.65, 7.19], [1.92, 5.34, 7.32], [0.22, 8.93, 7.83], [2.69, 6.68, 8.04], [1.53, 7.72, 8.79], [3.64, 6.01, 9.36], [-0.4, 9.21, 9.68], [-1.33, 10.31, 10.57], [1.04, 8.03, 10.82], [0.37, 6.23, 11.37], [2.28, 9.58, 11.4], [-0.2, 9.03, 12.23], [2.53, 7.13, 12.37], [1.85, 5.31, 12.77], [3.45, 8.34, 13.13], [2.53, 9.42, 14.06], [-0.64, 7.44, 14.35], [1.16, 5.45, 14.63], [0.24, 6.54, 15.56], [1.85, 9.57, 15.92], [1.16, 7.75, 16.33], [3.88, 5.86, 16.49], [1.37, 5.3, 17.24], [3.31, 8.67, 17.4], [2.63, 6.85, 17.8], [-0.74, 9.88, 18.16], [4.09, 5.7, 19.09], [0.14, 8.98, 19.38], [1.94, 7.0, 19.67], [1.02, 8.08, 20.59], [3.41, 5.85, 20.95], [1.91, 9.29, 21.36], [-0.27, 7.4, 21.56], [2.21, 6.84, 22.29], [-0.95, 10.22, 22.32], [3.41, 8.41, 22.84], [0.88, 6.05, 23.1], [0.03, 7.04, 24.14], [0.87, 10.09, 24.11], [2.94, 8.48, 24.83], [1.72, 9.51, 25.49], [-0.77, 7.39, 25.93], [3.36, 5.68, 26.32], [0.61, 8.64, 26.46], [3.01, 12.91, 7.19], [1.14, 10.6, 7.32], [-0.56, 14.19, 7.83], [1.91, 11.95, 8.04], [0.75, 12.98, 8.79], [2.86, 11.27, 9.36], [-1.18, 14.47, 9.68], [-2.11, 15.58, 10.57], [0.26, 13.3, 10.82], [-0.41, 11.49, 11.37], [1.5, 14.84, 11.4], [-0.99, 14.29, 12.23], [1.75, 12.39, 12.37], [1.07, 10.57, 12.77], [2.67, 13.6, 13.13], [1.75, 14.69, 14.06], [-1.42, 12.7, 14.35], [0.38, 10.71, 14.63], [-0.54, 11.8, 15.56], [1.07, 14.83, 15.92], [0.38, 13.01, 16.33], [3.1, 11.12, 16.49], [0.59, 10.56, 17.24], [2.53, 13.94, 17.4], [1.85, 12.11, 17.8], [-1.52, 15.14, 18.16], [3.31, 10.97, 19.09], [-0.64, 14.24, 19.38], [1.16, 12.26, 19.67], [0.24, 13.35, 20.59], [2.63, 11.11, 20.95], [1.15, 14.54, 21.33], [-1.0, 12.66, 21.63], [1.46, 12.11, 22.39], [-1.66, 15.4, 22.37], [2.69, 13.61, 22.97], [0.06, 11.34, 23.15], [-0.69, 12.25, 24.33], [0.34, 15.5, 24.14], [2.41, 13.89, 24.99], [1.21, 15.0, 25.57], [-1.44, 12.64, 26.19], [2.41, 10.82, 26.27], [0.11, 14.16, 26.48], [-1.41, 14.83, 46.55], [1.08, 14.82, 46.22], [1.07, 14.82, 44.23], [1.07, 14.82, 42.25], [-1.41, 14.82, 41.88], [1.07, 14.82, 39.95], [-1.41, 14.82, 39.57], [-1.42, 14.82, 37.57], [-1.41, 14.82, 35.58], [1.07, 14.82, 35.19], [-1.4, 14.78, 33.18], [1.05, 14.79, 32.98], [1.15, 14.75, 31.01], [1.29, 14.67, 29.05], [-1.3, 14.96, 28.29], [0.98, 3.55, 46.55], [3.46, 3.55, 46.22], [3.45, 3.54, 44.23], [3.45, 3.54, 42.25], [0.97, 3.54, 41.88], [3.45, 3.54, 39.95], [0.97, 3.54, 39.57], [0.97, 3.54, 37.57], [0.97, 3.54, 35.58], [3.45, 3.54, 35.19], [0.98, 3.53, 33.28], [3.44, 3.54, 32.91], [3.54, 3.5, 30.93], [3.62, 3.48, 28.96], [1.12, 3.58, 28.67], [3.44, 1.29, 46.55], [0.96, 1.29, 46.22], [0.95, 1.29, 44.23], [0.94, 1.29, 42.25], [3.43, 1.29, 41.88], [0.95, 1.29, 39.95], [3.43, 1.29, 39.57], [3.43, 1.29, 37.57], [3.43, 1.29, 35.58], [0.95, 1.29, 35.19], [3.44, 1.28, 33.28], [0.93, 1.26, 32.87], [1.02, 1.26, 30.89], [1.11, 1.29, 28.92], [3.52, 1.2, 28.57], [1.02, 8.06, 46.55], [3.51, 8.06, 46.22], [3.49, 8.06, 44.23], [3.49, 8.06, 42.25], [1.01, 8.06, 41.88], [3.49, 8.06, 39.95], [1.01, 8.06, 39.57], [1.01, 8.05, 37.57], [1.01, 8.06, 35.58], [3.49, 8.06, 35.19], [1.01, 8.07, 33.25], [3.49, 8.08, 32.74], [3.52, 8.07, 30.75], [3.55, 8.04, 28.76], [1.1, 8.1, 28.61], [3.48, 5.8, 46.55], [1.0, 5.8, 46.22], [0.99, 5.8, 44.23], [0.98, 5.8, 42.25], [3.47, 5.8, 41.88], [0.99, 5.8, 39.95], [3.47, 5.8, 39.57], [3.47, 5.8, 37.57], [3.47, 5.8, 35.58], [0.99, 5.8, 35.19], [3.48, 5.82, 33.26], [0.98, 5.81, 32.97], [1.02, 5.82, 31.0], [1.08, 5.84, 29.04], [3.54, 5.73, 28.62], [1.06, 12.57, 46.55], [-1.42, 12.57, 46.22], [-1.43, 12.57, 44.23], [-1.44, 12.57, 42.25], [1.05, 12.57, 41.88], [-1.43, 12.57, 39.95], [1.05, 12.57, 39.57], [1.05, 12.56, 37.57], [1.05, 12.57, 35.58], [-1.43, 12.57, 35.19], [1.04, 12.57, 33.16], [-1.45, 12.57, 32.18], [-1.44, 12.58, 30.19], [-1.4, 12.57, 28.12], [1.09, 12.55, 28.17], [-1.45, 10.31, 46.55], [1.04, 10.31, 46.22], [1.03, 10.31, 44.23], [1.03, 10.31, 42.25], [-1.45, 10.31, 41.88], [1.03, 10.31, 39.95], [-1.45, 10.31, 39.57], [-1.46, 10.31, 37.57], [-1.45, 10.31, 35.58], [1.03, 10.31, 35.19], [-1.46, 10.34, 33.15], [1.02, 10.34, 32.98], [1.02, 10.39, 31.01], [1.02, 10.45, 29.05], [-1.3, 10.21, 28.25]], "largest_force_eV_per_A": 0.033}, "run_times": ["structure search with the learned potential PET-MAD and D3 (237 atoms): 816 s on 16 vCPUs (AMD EPYC).", "r²SCAN+rVV10 potentials and edges of a bulk crystal in our DFT code, 2 runs (5 to 11 atoms): 4 to 6 s each on 16 vCPUs (AMD EPYC).", "HSE06 band edges of a bulk crystal in our DFT code, 2 runs (5 to 11 atoms): 7 to 8 s each on 16 vCPUs (AMD EPYC).", "r²SCAN+rVV10 relaxation of a slab in our DFT code, 3 runs (105 to 237 atoms): 147 to 1,170 s each on 16 vCPUs (Intel Xeon).", "r²SCAN+rVV10 single point of a slab in our DFT code, 3 runs (105 to 237 atoms): 68 to 370 s each on 16 vCPUs (Intel Xeon)."]}